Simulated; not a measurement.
{"formula": "Rb2RaO2", "space_group": "P2_1/c", "property": "Bader charges", "method": {"name": "r²SCAN+rVV10, with Bader's analysis of the density", "program": "our DFT code", "known_error": "In our tests on over 100 crystals, our DFT code's and VASP's mean charges of an element differed by 0.01 e in the median, and by about 0.3 e at most, in perchlorates, where our DFT code's match a calculation with all the electrons."}, "notes": ["A Bader charge is not an oxidation state: in a salt it's usually smaller, and in an alloy it also counts how the atoms share the space.", "Our own script averages the atoms' charges, and gives any maximum of the density on a bond between two like atoms of a non-metal or metalloid to those atoms.", "The values leave out spin–orbit coupling.", "The remaining notes are on the crystal's structure and ground state.", "Nearly all the compounds of Ra from which the hull is built are copies of like elements' compounds, so a missing competing phase is likelier than usual.", "The gap in r²SCAN+rVV10 is typically 20 to 30% too narrow, by our tests."], "structure": {"cell": {"a": 9.978, "b": 7.321, "c": 7.089, "beta": 92.43}, "sites": [["Rb", "4e", 0.0051, 0.2502, 0.0166], ["Rb", "4e", 0.3295, 0.6688, 0.4602], ["Ra", "4e", 0.3542, 0.1453, 0.38], ["O", "4e", 0.1495, 0.5285, 0.7394], ["O", "4e", 0.4588, 0.0628, 0.7194]], "relaxed_in": "r²SCAN+rVV10", "starting_structure": "a guess, made by putting other elements into another crystal's structure, with its cell estimated from like compounds, by learned potentials and a fit to DFT's volumes"}, "values": {"mean_charges_e": {"Rb": 0.77, "Ra": 1.44, "O": -1.49}, "mean_basin_volumes_Å3": {"Rb": 27.5, "Ra": 31.3, "O": 20.8}}, "ground_state": {"method": "r²SCAN+rVV10", "program": "our DFT code", "energy_above_hull_meV_per_atom": 42, "magnetic_order": "none"}, "run_times": {"this_property": ["Our DFT code, r²SCAN+rVV10 single point with Bader charges (20 atoms, 72 k-points): 28 s on 16 vCPUs (Intel Xeon)."]}}